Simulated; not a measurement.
{"material": "A monolayer of NbOCl₂, of NbOI₂'s type, at −2% strain along x (with y held), with 180° walls", "method": "Plane-wave PAW DFT in VASP, with static nuclei and no spin or spin–orbit coupling, for a free-standing layer. The layer's type of structure is assumed, and it may never have been made in that form. The FFT grids are set by hand, so that compared runs share them, and VASP warns wherever one is under its accurate size.", "definitions": "The layer has metal–oxygen chains along x, which halogens bridge along y, in a rectangular cell of 8 atoms. Its polar shift is the metals' along x, from midway between their oxygens. The pairing is the difference between the long and short metal–metal distances along y.", "known_errors": ["These walls weren't checked against measurements. Their energy follows the depth of the polar well, which differs widely between the methods."], "notes_on_the_results": {"doubts": ["No result for r²SCAN+rVV10: The layer has no polar well, and so no wall.", "No result for PBEsol: The layer has no polar well, and so no wall.", "No result for LDA: The layer has no polar well, and so no wall."]}, "run_times": ["r²SCAN+rVV10 relaxation in VASP, 5 runs (8 atoms): 301 to 1,931 s each on 16 vCPUs (AMD EPYC).", "PBEsol relaxation in VASP, 3 runs (8 atoms): 146 to 1,399 s each on 16 vCPUs (AMD EPYC, Intel Xeon).", "LDA relaxation in VASP, 3 runs (8 atoms): 161 to 855 s each on 16 vCPUs (AMD EPYC)."]}